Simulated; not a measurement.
{"property": "how strain changes a point defect's energies", "host": "hexagonal La2O3", "formula": "La2O3", "defect": "Al on a site of La paired with F on a site of O", "symbol": "Al_La–F_O", "method": "Plane-wave PAW DFT, in a supercell of 120 sites with one k-point away from Γ, Gaussian smearing of 0.01 eV and no symmetry, at 0 K and without vibrations, dispersion or spin–orbit coupling. Each charge starts from its own lowest site, structure and spin, which a search of many sites, rebonded shapes and random moves had found in r²SCAN and HSE06, without strain and with an older build. HSE06 relaxed the atoms to 0.005 eV/Å without strain, and to 0.01 at each strain of the series. DD-r²SCAN and r²SCAN each moved the atoms again, without strain. Each method has its own lattice and elastic constants, and its cutoff's middle is 510 eV in HSE06, 570 eV in DD-r²SCAN and 570 eV in r²SCAN. DD-r²SCAN is a dielectric-dependent global hybrid on r²SCAN, whose 22.5% of exact exchange is the inverse of r²SCAN's optical permittivity. Each relaxed cell was searched for lower electronic states, with an open shell's net spin held. A strained one starts from the unstrained structure and magnetic order, so another form may come lower under strain. Dipoles come from the stress less the perfect supercell's, averaged over the defect's own symmetry. Charged formation energies have Kumagai and Oba's correction, with r²SCAN's static permittivity and its slope in the strain. Their dipoles take the band edge's own slope, in place of the program's estimated offset.", "known_error": "Against measurements, and as a share of their mean size, HSE06 missed the volumes of 12 dopants in Si, Ge, GaAs and diamond by 20% on average, the pressure shifts of 16 levels in Si, Ge, GaAs and InP by 19%, and the traceless dipoles of 6 defects in Si and diamond by 26%, with every clear sign right. Most of those levels' shifts are largely the band's own. No other host was checked, and so no oxide or nitride.", "definitions": "Strain and stress are positive in tension. The conventional cell's a lies along x and its b in the plane of x and y, and tensors are listed as xx, yy, zz, yz, xz and xy. The elastic dipole is minus the formation energy's slope in the strain, with the atoms' chemical potentials fixed. The relaxation volume is that energy's slope in the pressure, where 1 Å³ is 6.24 meV/GPa. It's the crystal's change of volume at a fixed number of sites. An atom's listed neighbours are only its nearest, and may leave out bonds that are over about a tenth longer. A charged defect's values depend on where its electrons go, and have the Fermi level tied to the valence band's top unless they name the conduction band. Where a strain splits either edge, dipoles and slopes take its mean, while the series takes the highest valence state and the lowest conduction one. In this host two valleys of the valence band's top are nearly level, so its slope is a blend of theirs. Under biaxial strain the crystal is a film on the named plane with a free face, and under uniaxial stress a bar along the named direction with free sides, both by linear elasticity. Slopes are for the printed orientation under each equivalent plane or direction. The series takes at each sign the one that lowers the energy most, as if the defect could turn. Each charge is oriented and turned by itself, so the difference of two charges' printed slopes needn't be a level's. The values hold only for the printed form and its copies under the host's symmetry. Any form on an unlike site or along an unlike bond wasn't strained, though it can lie close in energy and have slopes of the other sign.", "notes": ["By the search it can also take the charge -1, at which it wasn't strained.", "All the methods share a supercell and k-point that needn't have the host's symmetry. Where an unpaired electron has nearly equal orbitals to choose from, that can pick one or turn the dipole.", "In HSE06 the charge 0 has a carrier that is only weakly bound, and spreads over many atoms. Its dipole's shape and axis may follow the supercell and its k-point, so those, its slopes and its series away from pure pressure are unreliable in every method."], "host_crystal": {"space_group": "P-3m1", "a_b_c_Å": {"HSE06": [3.919, 3.919, 6.139], "DD-r²SCAN": [3.923, 3.923, 6.111], "r²SCAN": [3.935, 3.935, 6.127]}, "volume_per_atom_Å3": {"HSE06": 16.33, "DD-r²SCAN": 16.29, "r²SCAN": 16.43}, "bulk_modulus_GPa": {"HSE06": 117, "DD-r²SCAN": 121, "r²SCAN": 116}, "elastic_constants_in_HSE06_GPa": {"C11": 215, "C12": 127, "C13": 83, "C14": 35, "C24": -35, "C33": 138, "C44": 63, "C56": 35, "C66": 44}, "band_gap_eV": {"HSE06": 5.28, "DD-r²SCAN": 6.05, "r²SCAN": 4.23}, "gap_under_pressure_meV_per_GPa": {"HSE06": 5.2, "DD-r²SCAN": 3.0, "r²SCAN": 1.8}, "dipole_to_add_per_unit_charge_for_the_conduction_band_in_HSE06_eV": [3.6, 3.6, -1.3, 0.0, 0.0, 0.0]}, "states": [{"charge": 1, "net_spin_μB": 0, "structure_in_HSE06": {"point_group_within_0.1_Å": "m", "in_words": "One Al has 4 O at 1.79 to 1.81 Å, and lies 0.86 Å from a site of La, which in the perfect crystal has 7 neighbours at a mean 2.53 Å. One F has 3 La at 2.55 to 2.68 Å, 2 La at 2.88 Å and 3 O at 2.95 to 3.00 Å, and lies 0.28 Å from a site of O, which in the perfect crystal has 6 neighbours at a mean 2.73 Å. The host's other largest moves are O by 0.52 Å, O by 0.48 Å, O by 0.48 Å and O by 0.36 Å.", "nearest_atoms_Å": ["Al 0.00 -1.25 -1.22", "F 0.00 1.25 1.22", "O -1.53 -0.35 -0.96", "O 1.53 -0.35 -0.96", "O 0.00 -3.03 -0.98", "O 0.00 -1.26 -3.02", "La 0.00 3.33 2.69", "La -1.96 2.08 -0.41", "La 1.96 2.08 -0.41", "La -2.02 -0.22 2.66", "La 2.02 -0.22 2.66", "O -1.93 2.08 3.30", "O 1.93 2.08 3.30", "O 0.00 3.23 -1.03", "O -2.28 -2.54 1.28"]}, "Bader_charges_and_volumes_in_HSE06": "Al +2.54 e and 4.0 Å³; F -0.86 e and 14.1 Å³; the perfect host's La +2.13 e and 18.6 Å³; the perfect host's O -1.42 e and 14.8 Å³", "elastic_dipole_eV": {"HSE06": [-7.5, -10.4, 2.8, -1.3, 0.0, 0.0], "DD-r²SCAN": [-9.4, -12.0, 1.6, -1.3, 0.0, 0.0], "r²SCAN": [-9.4, -11.9, 2.0, -1.2, 0.0, 0.0]}, "relaxation_volume_Å3": {"HSE06": -2.3, "DD-r²SCAN": -3.8, "r²SCAN": -3.6}, "relaxation_volume_with_the_Fermi_level_at_the_conduction_band_Å3": {"HSE06": -1.5, "DD-r²SCAN": -3.3, "r²SCAN": -3.3}, "slopes_of_the_formation_energy": {"meV_per_%_of_biaxial_strain": {"(0 0 1)": {"HSE06": 213, "DD-r²SCAN": 234, "r²SCAN": 239}}, "meV_per_%_of_strain_under_uniaxial_stress": {"[1 0 0]": {"HSE06": 0, "DD-r²SCAN": 13, "r²SCAN": 16}, "[1 1 0], [0 1 0]": {"HSE06": 54, "DD-r²SCAN": 61, "r²SCAN": 60}}}}, {"charge": 0, "net_spin_μB": 1, "structure_in_HSE06": {"point_group_within_0.04_Å": "1", "in_words": "One Al has 4 O at 1.78 to 1.81 Å, and lies 0.87 Å from a site of La, which in the perfect crystal has 7 neighbours at a mean 2.53 Å. One F has 3 La at 2.56 to 2.72 Å, 2 La at 2.88 to 2.89 Å and 3 O at 2.94 to 3.00 Å, and lies 0.27 Å from a site of O, which in the perfect crystal has 6 neighbours at a mean 2.73 Å. The host's other largest moves are O by 0.52 Å, O by 0.51 Å, O by 0.46 Å and O by 0.36 Å. The largest moments, in μB, are 0.17 on La.", "nearest_atoms_Å": ["Al -0.01 -1.25 -1.22", "F 0.01 1.25 1.23", "O 1.50 -0.36 -0.94", "O -1.54 -0.34 -0.97", "O -0.01 -3.03 -0.98", "O 0.03 -1.24 -3.02", "La 0.01 3.36 2.69", "La -1.94 2.08 -0.40", "La 2.01 2.04 -0.45", "La 2.04 -0.21 2.65", "La -2.02 -0.21 2.67", "O 1.93 2.10 3.29", "O -1.92 2.09 3.29", "O 0.01 3.25 -1.01", "O -2.27 -2.52 1.29"]}, "Bader_charges_and_volumes_in_HSE06": "Al +2.54 e and 3.9 Å³; F -0.86 e and 14.2 Å³", "elastic_dipole_eV": {"HSE06": [-4.7, -6.9, 2.8, -1.1, 0.3, -0.5], "DD-r²SCAN": [-6.6, -8.6, 1.2, -1.1, 0.3, -0.5], "r²SCAN": [-6.3, -8.2, 1.1, -1.0, 0.3, -0.4]}, "relaxation_volume_Å3": {"HSE06": -0.7, "DD-r²SCAN": -2.7, "r²SCAN": -2.7}, "slopes_of_the_formation_energy": {"meV_per_%_of_biaxial_strain": {"(0 0 1)": {"HSE06": 149, "DD-r²SCAN": 167, "r²SCAN": 159}}, "meV_per_%_of_strain_under_uniaxial_stress": {"[1 0 0]": {"HSE06": -4, "DD-r²SCAN": 7, "r²SCAN": 7}, "[1 1 0]": {"HSE06": 50, "DD-r²SCAN": 55, "r²SCAN": 50}, "[0 1 0]": {"HSE06": 29, "DD-r²SCAN": 35, "r²SCAN": 34}}}}], "levels": [{"transition": "(+1/0)", "above_the_valence_band_eV": {"HSE06": 4.71, "DD-r²SCAN": 5.2, "r²SCAN": 3.92}, "growth_of_its_distance_from_the_valence_band_meV_per_GPa": {"HSE06": 10, "DD-r²SCAN": 7, "r²SCAN": 6}, "growth_of_its_distance_from_the_conduction_band_meV_per_GPa": {"HSE06": -5, "DD-r²SCAN": -4, "r²SCAN": -4}}], "agreement_of_the_methods": "Each of the defect's volumes and slopes has 3 methods. Of the 11 that aren't close to zero, they agree on every sign, and their range is a median 23% of the largest size. They agree on the order of the charges' volumes.", "series_in_HSE06": {"hydrostatic_pressure": {"volume_change_%": [-1.5, 0.0, 1.5], "pressure_GPa": [1.81, 0.0, -1.7], "band_gap_eV": [5.284, 5.28, 5.272], "charge_+1": {"change_in_formation_energy_meV": [-33, 0, 12], "the_same_at_the_conduction_band_meV": [-29, 0, 5], "mean_distance_from_Al_to_its_4_nearest_O_Å": [1.797, 1.799, 1.8], "mean_distance_from_F_to_its_3_nearest_La_Å": [2.632, 2.636, 2.639]}, "charge_0": {"change_in_formation_energy_meV": [-20, 0, -6], "mean_distance_from_Al_to_its_4_nearest_O_Å": [1.791, 1.794, 1.795], "mean_distance_from_F_to_its_3_nearest_La_Å": [2.647, 2.652, 2.656]}, "(+1/0)_above_the_valence_band_eV": [4.718, 4.705, 4.687]}, "biaxial_strain_on_(0 0 1)": {"strain_%": [-2.0, -1.0, 0.0, 1.0, 2.0], "stress_GPa": [-5.24, -2.52, 0.0, 2.3, 4.39], "volume_change_per_unit_strain": 0.79, "band_gap_eV": [5.377, 5.353, 5.28, 5.163, 5.05], "rise_of_the_valence_top_beyond_its_mean_slope_meV": [62, 15, 0, 29, 56], "charge_+1": {"change_in_formation_energy_meV": [-445, -219, 0, 220, 389], "the_same_at_the_conduction_band_meV": [-348, -146, 0, 104, 160], "mean_distance_from_Al_to_its_4_nearest_O_Å": [1.785, 1.792, 1.799, 1.804, 1.809], "mean_distance_from_F_to_its_3_nearest_La_Å": [2.636, 2.636, 2.636, 2.635, 2.633]}, "charge_0": {"change_in_formation_energy_meV": [-367, -167, 0, 131, 221], "mean_distance_from_Al_to_its_4_nearest_O_Å": [1.779, 1.787, 1.794, 1.8, 1.804], "mean_distance_from_F_to_its_3_nearest_La_Å": [2.654, 2.653, 2.652, 2.651, 2.649]}, "(+1/0)_above_the_valence_band_eV": [4.783, 4.757, 4.705, 4.616, 4.537]}, "uniaxial_stress_along_[1 0 0]_unless_another_is_named": {"strain_%": [-1.0, 0.0, 1.0], "stress_GPa": [-0.83, 0.0, 0.81], "volume_change_per_unit_strain": 0.13, "band_gap_eV": [5.257, 5.28, 5.249], "rise_of_the_valence_top_beyond_its_mean_slope_meV": [35, 0, 14], "charge_+1": {"direction": ["[1 1 0]", null, "[1 0 0]"], "change_in_formation_energy_meV": [-21, 0, 12], "the_same_at_the_conduction_band_meV": [-44, 0, -19], "mean_distance_from_Al_to_its_4_nearest_O_Å": [1.797, 1.799, 1.799], "mean_distance_from_F_to_its_3_nearest_La_Å": [2.636, 2.636, 2.637]}, "charge_0": {"direction": ["[1 1 0]", null, "[1 0 0]"], "change_in_formation_energy_meV": [-52, 0, -6], "mean_distance_from_Al_to_its_4_nearest_O_Å": [1.792, 1.794, 1.794], "mean_distance_from_F_to_its_3_nearest_La_Å": [2.651, 2.652, 2.652]}, "(+1/0)_above_the_valence_band_eV": [4.674, 4.705, 4.688]}}, "run_times": ["HSE06 relaxation and search for lower states of the perfect supercell, in the DFT code (120 atoms): 48 s on one H200.", "HSE06 relaxation and search for lower states, in the DFT code, 2 runs (120 atoms): 43 to 53 s each on one H100.", "HSE06 relaxations and searches for lower states under strain of the perfect supercell, in the DFT code, 4 runs (120 atoms): 49 to 87 s each on one H200.", "HSE06 relaxations and searches for lower states under strain, in the DFT code, 2 runs (120 atoms): 202 to 222 s each on one H100.", "DD-r²SCAN relaxation and search for lower states of the perfect supercell, in the DFT code (120 atoms): 39 s on one H200.", "DD-r²SCAN relaxation and search for lower states, in the DFT code, 2 runs (120 atoms): 48 to 51 s each on one H100.", "r²SCAN relaxation and search for lower states of the perfect supercell, in the DFT code (120 atoms): 177 s on 8 vCPUs (AMD EPYC).", "r²SCAN relaxation and search for lower states, in the DFT code, 2 runs (120 atoms): 238 to 709 s each on 8 vCPUs (AMD EPYC)."]}